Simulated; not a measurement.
{"property": "how strain changes a point defect's energies", "host": "germanium", "formula": "Ge", "defect": "N on a site of Ge paired with Si on a site of Ge", "symbol": "N_Ge–Si_Ge", "method": "Plane-wave PAW DFT, in a supercell of 256 sites with one k-point away from Γ, Gaussian smearing of 0.01 eV and no symmetry, at 0 K and without vibrations, dispersion or spin–orbit coupling. Each charge starts from its own lowest site, structure and spin, which a search of many sites, rebonded shapes and random moves had found in r²SCAN and HSE06, without strain and with an older build. HSE06 relaxed the atoms to 0.005 eV/Å without strain, and to 0.01 at each strain of the series. DD-r²SCAN and r²SCAN each moved the atoms again, without strain. Each method has its own lattice and elastic constants, and its cutoff's middle is 510 eV in HSE06, 570 eV in DD-r²SCAN and 570 eV in r²SCAN. DD-r²SCAN is a dielectric-dependent global hybrid on r²SCAN, whose 5.8% of exact exchange is the inverse of r²SCAN's optical permittivity. Each relaxed cell was searched for lower electronic states, with an open shell's net spin held. A strained one starts from the unstrained structure and magnetic order, so another form may come lower under strain. Dipoles come from the stress less the perfect supercell's, averaged over the defect's own symmetry. Charged formation energies have Kumagai and Oba's correction, with r²SCAN's static permittivity and its slope in the strain. Their dipoles take the band edge's own slope, in place of the program's estimated offset.", "known_error": "Against measurements, and as a share of their mean size, HSE06 missed the volumes of 12 dopants in Si, Ge, GaAs and diamond by 20% on average, the pressure shifts of 16 levels in Si, Ge, GaAs and InP by 19%, and the traceless dipoles of 6 defects in Si and diamond by 26%, with every clear sign right. Most of those levels' shifts are largely the band's own. No other host was checked, and so no oxide or nitride.", "definitions": "Strain and stress are positive in tension. The conventional cell's a lies along x and its b in the plane of x and y, and tensors are listed as xx, yy, zz, yz, xz and xy. The elastic dipole is minus the formation energy's slope in the strain, with the atoms' chemical potentials fixed. The relaxation volume is that energy's slope in the pressure, where 1 Å³ is 6.24 meV/GPa. It's the crystal's change of volume at a fixed number of sites. An atom's listed neighbours are only its nearest, and may leave out bonds that are over about a tenth longer. A charged defect's values depend on where its electrons go, and have the Fermi level tied to the valence band's top unless they name the conduction band. Where a strain splits either edge, dipoles and slopes take its mean, while the series takes the highest valence state and the lowest conduction one. Germanium's gap and conduction edge are taken at L, as in the real crystal, though a method can put Γ lower. Under biaxial strain the crystal is a film on the named plane with a free face, and under uniaxial stress a bar along the named direction with free sides, both by linear elasticity. Slopes are for the printed orientation under each equivalent plane or direction. The series takes at each sign the one that lowers the energy most, as if the defect could turn. Each charge is oriented and turned by itself, so the difference of two charges' printed slopes needn't be a level's.", "notes": ["In this host relaxation volumes, and the slopes that follow from them, depend on the supercell's size. In r²SCAN a larger supercell changed 9 of 13 tested states' relaxation volumes in this host by 12 to 36%."], "host_crystal": {"space_group": "Fd-3m", "a_b_c_Å": {"HSE06": [5.686, 5.686, 5.686], "DD-r²SCAN": [5.667, 5.667, 5.667], "r²SCAN": [5.676, 5.676, 5.676]}, "volume_per_atom_Å3": {"HSE06": 22.98, "DD-r²SCAN": 22.75, "r²SCAN": 22.86}, "bulk_modulus_GPa": {"HSE06": 72, "DD-r²SCAN": 74, "r²SCAN": 72}, "elastic_constants_in_HSE06_GPa": {"C11": 128, "C12": 44, "C44": 68}, "band_gap_eV": {"HSE06": 0.74, "DD-r²SCAN": 0.67, "r²SCAN": 0.43}, "gap_under_pressure_meV_per_GPa": {"HSE06": 51.2, "DD-r²SCAN": 48.4, "r²SCAN": 46.5}, "dipole_to_add_per_unit_charge_for_the_conduction_band_in_HSE06_eV": [3.7, 3.7, 3.7, 0.0, 0.0, 0.0]}, "states": [{"charge": 1, "net_spin_μB": 0, "structure_in_HSE06": {"point_group_within_0.04_Å": "3m", "in_words": "One N has 1 Si at 1.91 Å and 3 Ge at 2.18 Å, and lies on a site of Ge, which in the perfect crystal has 4 neighbours at a mean 2.46 Å. One Si has 1 N at 1.91 Å and 3 Ge at 2.49 Å, and lies 0.44 Å from a site of Ge, which in the perfect crystal has 4 neighbours at a mean 2.46 Å. The host's other largest moves are Ge by 0.32 Å, Ge by 0.32 Å and Ge by 0.32 Å.", "nearest_atoms_Å": ["N -0.55 -0.55 0.55", "Si 0.55 0.55 -0.55", "Ge -1.84 -1.84 -0.65", "Ge 0.65 -1.84 1.84", "Ge -1.84 0.65 1.84", "Ge 2.10 -0.62 -2.10", "Ge -0.62 2.10 -2.10", "Ge 2.10 2.10 0.62"]}, "Bader_charges_and_volumes_in_HSE06": "N -1.66 e and 16.6 Å³; Si +0.83 e and 17.5 Å³", "elastic_dipole_eV": {"HSE06": [-13.4, -13.4, -13.4, 0.6, 0.6, -0.6], "DD-r²SCAN": [-12.8, -12.8, -12.8, 0.6, 0.6, -0.6], "r²SCAN": [-12.3, -12.3, -12.3, 0.6, 0.6, -0.6]}, "relaxation_volume_Å3": {"HSE06": -29.6, "DD-r²SCAN": -27.8, "r²SCAN": -27.5}, "relaxation_volume_with_the_Fermi_level_at_the_conduction_band_Å3": {"HSE06": -21.4, "DD-r²SCAN": -20.0, "r²SCAN": -20.1}, "slopes_of_the_formation_energy": {"meV_per_%_of_biaxial_strain": {"(0 0 1), (0 1 0), (1 0 0)": {"HSE06": 174, "DD-r²SCAN": 166, "r²SCAN": 161}}, "meV_per_%_of_strain_under_uniaxial_stress": {"[1 1 0], [1 0 -1], [0 1 -1]": {"HSE06": 91, "DD-r²SCAN": 88, "r²SCAN": 85}, "[1 -1 0], [0 1 1], [1 0 1]": {"HSE06": 79, "DD-r²SCAN": 75, "r²SCAN": 73}}}}, {"charge": 0, "net_spin_μB": 1, "structure_in_HSE06": {"point_group_within_0.04_Å": "m", "in_words": "One N has 1 Si at 1.79 Å and 2 Ge at 1.99 Å, and lies 0.61 Å from a site of Ge, which in the perfect crystal has 4 neighbours at a mean 2.46 Å. One Si has 1 N at 1.79 Å and 3 Ge at 2.43 to 2.51 Å, and lies 0.46 Å from a site of Ge, which in the perfect crystal has 4 neighbours at a mean 2.46 Å. The host's other largest moves are Ge by 0.40 Å and Ge by 0.40 Å. The largest moments, in μB, are 0.45 on Ge.", "nearest_atoms_Å": ["N -0.44 0.65 -0.44", "Si 0.44 -0.65 0.44", "Ge -1.90 1.63 0.48", "Ge 0.48 1.63 -1.90", "Ge 1.99 0.38 1.99", "Ge 1.87 -2.29 -0.80", "Ge -0.80 -2.29 1.87", "Ge -2.29 -1.08 -2.29"]}, "Bader_charges_and_volumes_in_HSE06": "N -1.80 e and 17.4 Å³; Si +1.05 e and 16.1 Å³", "elastic_dipole_eV": {"HSE06": [-10.0, -11.2, -10.0, 5.2, 5.2, 5.2], "DD-r²SCAN": [-9.7, -10.9, -9.7, 5.1, 5.2, 5.1], "r²SCAN": [-9.4, -10.6, -9.4, 4.9, 5.0, 4.9]}, "relaxation_volume_Å3": {"HSE06": -23.0, "DD-r²SCAN": -21.9, "r²SCAN": -22.0}, "slopes_of_the_formation_energy": {"meV_per_%_of_biaxial_strain": {"(0 0 1), (1 0 0)": {"HSE06": 142, "DD-r²SCAN": 138, "r²SCAN": 135}, "(0 1 0)": {"HSE06": 122, "DD-r²SCAN": 118, "r²SCAN": 115}}, "meV_per_%_of_strain_under_uniaxial_stress": {"[1 1 0], [0 1 1]": {"HSE06": 16, "DD-r²SCAN": 16, "r²SCAN": 17}, "[1 -1 0], [0 1 -1]": {"HSE06": 122, "DD-r²SCAN": 119, "r²SCAN": 116}, "[1 0 -1]": {"HSE06": 113, "DD-r²SCAN": 110, "r²SCAN": 107}, "[1 0 1]": {"HSE06": 6, "DD-r²SCAN": 5, "r²SCAN": 6}}}}, {"charge": -1, "net_spin_μB": 0, "structure_in_HSE06": {"point_group_within_0.04_Å": "m", "in_words": "One Si has 1 N at 1.78 Å and 3 Ge at 2.41 to 2.51 Å, and lies 0.46 Å from a site of Ge, which in the perfect crystal has 4 neighbours at a mean 2.46 Å. One N has 1 Si at 1.78 Å and 2 Ge at 1.97 Å, and lies 0.87 Å from a site of Ge, which in the perfect crystal has 4 neighbours at a mean 2.46 Å. The host's other largest moves are Ge by 0.41 Å and Ge by 0.40 Å.", "nearest_atoms_Å": ["Si 0.38 0.71 0.38", "N -0.38 -0.71 -0.38", "Ge 0.41 -1.56 -1.97", "Ge -1.97 -1.56 0.41", "Ge 1.93 -0.29 1.93", "Ge -0.90 2.37 1.76", "Ge 1.76 2.37 -0.90"]}, "Bader_charges_and_volumes_in_HSE06": "Si +1.08 e and 15.8 Å³; N -1.82 e and 16.4 Å³", "elastic_dipole_eV": {"HSE06": [-10.6, -12.2, -10.6, -6.6, 7.0, -6.6], "DD-r²SCAN": [-10.2, -11.8, -10.2, -6.5, 7.0, -6.5], "r²SCAN": [-9.9, -11.4, -9.9, -6.3, 6.7, -6.3]}, "relaxation_volume_Å3": {"HSE06": -24.8, "DD-r²SCAN": -23.4, "r²SCAN": -23.2}, "relaxation_volume_with_the_Fermi_level_at_the_conduction_band_Å3": {"HSE06": -33.0, "DD-r²SCAN": -31.1, "r²SCAN": -30.7}, "slopes_of_the_formation_energy": {"meV_per_%_of_biaxial_strain": {"(0 0 1), (1 0 0)": {"HSE06": 154, "DD-r²SCAN": 149, "r²SCAN": 144}, "(0 1 0)": {"HSE06": 128, "DD-r²SCAN": 123, "r²SCAN": 118}}, "meV_per_%_of_strain_under_uniaxial_stress": {"[1 1 0], [0 1 1]": {"HSE06": 143, "DD-r²SCAN": 139, "r²SCAN": 135}, "[1 -1 0], [0 1 -1]": {"HSE06": 8, "DD-r²SCAN": 6, "r²SCAN": 7}, "[1 0 -1]": {"HSE06": 134, "DD-r²SCAN": 131, "r²SCAN": 127}, "[1 0 1]": {"HSE06": -9, "DD-r²SCAN": -11, "r²SCAN": -11}}}}], "levels": [{"transition": "(+1/0)", "notes": ["In DD-r²SCAN and r²SCAN it lies outside the gap."], "above_the_valence_band_eV": {"HSE06": 0.04, "DD-r²SCAN": -0.07, "r²SCAN": -0.16}, "growth_of_its_distance_from_the_valence_band_meV_per_GPa": {"HSE06": 41, "DD-r²SCAN": 36, "r²SCAN": 35}, "growth_of_its_distance_from_the_conduction_band_meV_per_GPa": {"HSE06": 10, "DD-r²SCAN": 12, "r²SCAN": 12}}, {"transition": "(0/-1)", "above_the_valence_band_eV": {"HSE06": 0.29, "DD-r²SCAN": 0.24, "r²SCAN": 0.11}, "growth_of_its_distance_from_the_valence_band_meV_per_GPa": {"HSE06": -11, "DD-r²SCAN": -9, "r²SCAN": -8}, "growth_of_its_distance_from_the_conduction_band_meV_per_GPa": {"HSE06": 62, "DD-r²SCAN": 57, "r²SCAN": 54}}], "agreement_of_the_methods": "Each of the defect's volumes and slopes has 3 methods. Of the 23 that aren't close to zero, they agree on every sign, and their range is a median 7% of the largest size. They agree on the order of the charges' volumes.", "series_in_HSE06": {"hydrostatic_pressure": {"volume_change_%": [-1.5, 0.0, 1.5], "pressure_GPa": [1.12, 0.0, -1.04], "band_gap_eV": [0.796, 0.74, 0.686], "charge_+1": {"change_in_formation_energy_meV": [-205, 0, 195], "the_same_at_the_conduction_band_meV": [-149, 0, 141], "mean_distance_from_N_to_its_1_nearest_Si_Å": [1.908, 1.911, 1.914], "mean_distance_from_Si_to_its_1_nearest_N_Å": [1.908, 1.911, 1.914]}, "charge_0": {"change_in_formation_energy_meV": [-161, 0, 150], "mean_distance_from_N_to_its_1_nearest_Si_Å": [1.791, 1.794, 1.796], "mean_distance_from_Si_to_its_1_nearest_N_Å": [1.791, 1.794, 1.796]}, "charge_-1": {"change_in_formation_energy_meV": [-175, 0, 162], "mean_distance_from_Si_to_its_1_nearest_N_Å": [1.774, 1.778, 1.781], "mean_distance_from_N_to_its_1_nearest_Si_Å": [1.774, 1.778, 1.781]}, "(+1/0)_above_the_valence_band_eV": [0.083, 0.039, -0.006], "notes": ["At +1.5%, (+1/0) lies in the valence band, so the charge +1 isn't stable in the gap there, though the supercell holds it."], "(0/-1)_above_the_valence_band_eV": [0.277, 0.29, 0.302]}, "biaxial_strain_on_(0 0 1)_unless_another_is_named": {"strain_%": [-2.0, -1.0, 0.0, 1.0, 2.0], "stress_GPa": [-3.05, -1.47, 0.0, 1.36, 2.62], "volume_change_per_unit_strain": 1.3, "band_gap_eV": [0.714, 0.735, 0.74, 0.598, 0.45], "rise_of_the_valence_top_beyond_its_mean_slope_meV": [102, 49, 0, 90, 178], "what_spin–orbit_coupling_would_add_to_that_rise_meV": [1, 1, 0, -35, -53], "charge_+1": {"change_in_formation_energy_meV": [-278, -133, 0, 257, 496], "the_same_at_the_conduction_band_meV": [-304, -139, 0, 115, 206], "mean_distance_from_N_to_its_1_nearest_Si_Å": [1.903, 1.908, 1.911, 1.913, 1.915], "mean_distance_from_Si_to_its_1_nearest_N_Å": [1.903, 1.908, 1.911, 1.913, 1.915]}, "charge_0": {"plane": ["(0 0 1)", "(0 0 1)", null, "(0 1 0)", "(0 1 0)"], "change_in_formation_energy_meV": [-328, -153, 0, 112, 206], "mean_distance_from_N_to_its_1_nearest_Si_Å": [1.785, 1.79, 1.794, 1.792, 1.79], "mean_distance_from_Si_to_its_1_nearest_N_Å": [1.785, 1.79, 1.794, 1.792, 1.79]}, "charge_-1": {"plane": ["(0 0 1)", "(0 0 1)", null, "(0 1 0)", "(0 1 0)"], "change_in_formation_energy_meV": [-476, -218, 0, 26, 32], "mean_distance_from_Si_to_its_1_nearest_N_Å": [1.763, 1.772, 1.778, 1.776, 1.775], "mean_distance_from_N_to_its_1_nearest_Si_Å": [1.763, 1.772, 1.778, 1.776, 1.775]}, "(+1/0)_above_the_valence_band_eV": [-0.011, 0.02, 0.039, -0.105, -0.25], "notes": ["At -2%, +1% and +2%, (+1/0) lies in the valence band, so the charge +1 isn't stable in the gap there, though the supercell holds it."], "(0/-1)_above_the_valence_band_eV": [0.142, 0.225, 0.29, 0.204, 0.116]}, "uniaxial_stress_along_[1 1 0]_unless_another_is_named": {"strain_%": [-1.0, 0.0, 1.0], "stress_GPa": [-1.42, 0.0, 1.35], "volume_change_per_unit_strain": 0.64, "band_gap_eV": [0.639, 0.74, 0.615], "rise_of_the_valence_top_beyond_its_mean_slope_meV": [68, 0, 43], "what_spin–orbit_coupling_would_add_to_that_rise_meV": [-26, 0, -11], "charge_+1": {"direction": ["[1 1 0]", null, "[1 -1 0]"], "change_in_formation_energy_meV": [-27, 0, 119], "the_same_at_the_conduction_band_meV": [-128, 0, -6], "mean_distance_from_N_to_its_1_nearest_Si_Å": [1.906, 1.911, 1.908], "mean_distance_from_Si_to_its_1_nearest_N_Å": [1.906, 1.911, 1.908]}, "charge_0": {"direction": ["[1 -1 0]", null, "[1 0 1]"], "change_in_formation_energy_meV": [-125, 0, 0], "mean_distance_from_N_to_its_1_nearest_Si_Å": [1.789, 1.794, 1.792], "mean_distance_from_Si_to_its_1_nearest_N_Å": [1.789, 1.794, 1.792]}, "charge_-1": {"direction": ["[1 1 0]", null, "[1 0 1]"], "change_in_formation_energy_meV": [-215, 0, -59], "mean_distance_from_Si_to_its_1_nearest_N_Å": [1.774, 1.778, 1.776], "mean_distance_from_N_to_its_1_nearest_Si_Å": [1.774, 1.778, 1.776]}, "(+1/0)_above_the_valence_band_eV": [-0.06, 0.039, -0.08], "notes": ["At -1% and +1%, (+1/0) lies in the valence band, so the charge +1 isn't stable in the gap there, though the supercell holds it."], "(0/-1)_above_the_valence_band_eV": [0.201, 0.29, 0.231]}}, "run_times": ["HSE06 relaxation and search for lower states of the perfect supercell, in the DFT code (256 atoms): 115 s on one H200.", "HSE06 relaxation and search for lower states, in the DFT code, 3 runs (256 atoms): 130 to 137 s each on one H100.", "HSE06 relaxations and searches for lower states under strain of the perfect supercell, in the DFT code, 3 runs (256 atoms): 223 to 445 s each on one H100.", "HSE06 relaxations and searches for lower states under strain of the perfect supercell, in the DFT code, 3 runs (256 atoms): 217 to 415 s each on one H200.", "HSE06 relaxations and searches for lower states under strain, in the DFT code, 3 runs (256 atoms): 976 to 1,064 s each on one H100.", "DD-r²SCAN relaxation and search for lower states of the perfect supercell, in the DFT code (256 atoms): 132 s on one H200.", "DD-r²SCAN relaxation and search for lower states, in the DFT code, 3 runs (256 atoms): 160 to 162 s each on one H100.", "r²SCAN relaxation and search for lower states of the perfect supercell, in the DFT code (256 atoms): 295 s on 32 vCPUs (AMD EPYC).", "r²SCAN relaxation and search for lower states, in the DFT code, 3 runs (256 atoms): 716 to 1,168 s each on 32 vCPUs (AMD EPYC 9755)."]}